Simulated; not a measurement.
{"material": "P4/nmm BiOI(001) on Fd-3m MgIn₂S₄(100)", "family": "junctions of semiconductors and insulators", "design": {"substrate": "MgIn2S4", "film": "BiOI", "fit": 1}, "method": "One abrupt interface between two stoichiometric slabs in vacuum, at 0 K, with the film strained to the substrate. Indices are on the axes of each space group's standard setting. Each crystal was relaxed beforehand in r²SCAN+rVV10 in VASP. The learned potential PET-MAD ranked its faces and endings, and with D3 chose the arrangement, and but for magnetic metals and some other magnets set the film's thinning and inner displacements and each slab's far face, which DFT holds as they are. r²SCAN+rVV10 in our DFT code (PAW, 480 eV, dipole correction) relaxed up to 6 Å on each side of the interface, and the same atoms of each slab alone, for up to three pairs of endings. The values are those of the pair with the highest work of separation less the cost of its two cuts, which is the potential's less what the bare slabs gain in DFT. Band edges are those of the unstrained bulk crystals in HSE06, plus any spin–orbit shift, lined up by the atoms' potentials in each slab's middle, and followed to the interface along any field there. The spin–orbit shifts of BiOI are HSE06's own, on that build. They're how far the whole zone's edges move, against the mean potential, when the coupling is turned on. The spin–orbit shifts of MgIn₂S₄ are from r²SCAN in VASP.", "check_against_measurements": {"summary": "The valence offsets were compared with published measurements on 103 pairs, whatever face was measured, and the conduction offsets on 40, many of them derived from measured gaps. They were 0.91 and 0.93 eV off (root mean square). Half of the valence offsets were within 0.38 eV, but 19 missed by over 1 eV, and the worst by 3.9 eV. Sorted afterwards, those with a face that is said to be made neutral by a partly filled plane, or with a warning of a field, did no better than predicting no change, and those with a gap of over 6 eV were about 1.2 eV off. The work and the dipole are unchecked. About a fifth of the library was added after this comparison: most of its magnets, ordered alloys and semimetals, every crystal of over 24 atoms, and those with Pr, Nd or a noble gas.", "properties": {"valence offset": {"bar": "missed, with a mean error in a change of 0.92 eV, against a bar of 0.35 and 1.76 for predicting no change", "least_change_taken_as_resolved": "0.95 eV"}, "conduction offset": {"bar": "missed, with a mean error in a change of 0.70 eV, against a bar of 0.35 and 1.42 for predicting no change", "least_change_taken_as_resolved": "0.95 eV"}}}, "known_limit": "Our DFT code often warns that a k-mesh, which is shifted off Γ, lacks the crystal's symmetry. For 107 bulk crystals with that warning, the HSE06 gaps were within 0.1 eV of VASP's. Its effect on the slabs is untested.", "warnings": ["Nothing tests how far the two crystals would react in time, or whether this interface could be grown. Other faces, endings or oxygen contents can give very different values."], "caution": "Some of these results are doubtful; see the notes after them.", "substrate": {"formula": "MgIn2S4", "space_group": "Fd-3m", "lattice_lengths_A": [10.764, 10.764, 10.764], "face": "(100)", "cells_in_the_ending": 1, "outer_planes_before_relaxing": "InS₂, Mg at 1.4 Å, In₂S₄ at 2.8 Å (the cut goes through a plane of In₂S₄, and leaves it partly filled, with InS₂)", "on_the_relaxed_bare_face": "each element's outermost atom lies at a depth of 0.0 Å for S, 0.8 Å for In and 2.1 Å for Mg", "hse06_gap_eV": 2.73, "r2scan_rvv10_gap_without_spin_orbit_coupling_eV": 2.16, "spin_orbit_coupling_included": true, "bare_ionisation_energy_eV": 7.51, "bare_electron_affinity_eV": 4.79}, "film": {"formula": "BiOI", "space_group": "P4/nmm", "lattice_lengths_A": [3.995, 3.995, 9.234], "face": "(001)", "cells_in_the_ending": 1, "outer_planes_before_relaxing": "I, Bi at 1.8 Å", "on_the_relaxed_bare_face": "each element's outermost atom lies at a depth of 0.0 Å for I, 2.0 Å for Bi and 3.2 Å for O", "note": "The lattice lengths are the unstrained crystal's, and the bare levels the strained film's.", "hse06_gap_eV": 1.89, "r2scan_rvv10_gap_without_spin_orbit_coupling_eV": 1.91, "spin_orbit_coupling_included": true, "bare_ionisation_energy_eV": 6.71, "bare_electron_affinity_eV": 4.82}, "fit": "4 cells of BiOI(001) on 1 of MgIn₂S₄(100), with [010] along [011], in 57.9 Å² and 97 atoms; the film is strained by −4.7% and −4.7% in the plane and +7.6% along its normal", "values": {"valence_offset_eV": null, "conduction_offset_eV": null, "work_of_separation_J_per_m2": null, "shortest_distance_across_A": null, "interface_dipole_eV": null, "alignment": null}, "standard_errors": {}, "definitions": {"valence_offset_eV": "The film's valence edge less the substrate's.", "conduction_offset_eV": "The film's conduction edge less the substrate's.", "work_of_separation_J_per_m2": "The energy to part the interface into two relaxed slabs, with the film still strained.", "shortest_distance_across_A": "The shortest distance between an atom of the substrate and one of the film.", "interface_dipole_eV": "How far joining raises the film's levels against the substrate's, from where a common vacuum level puts them."}, "search": ["MgIn₂S₄ ends, before relaxing and in one cell of its face, in InS₂, Mg at 1.4 Å, In₂S₄ at 2.8 Å (the cut goes through a plane of In₂S₄, and leaves it partly filled, with InS₂)", "BiOI ends, before relaxing and in one cell of its face, in I, Bi at 1.8 Å"], "other_endings": [], "bonding": null, "structure": {"cell_A": [[7.612, 0.0, 0.0], [0.0, 7.612, 0.0], [0.0, 0.0, 53.76]], "symbols": "S In S Mg S S In In S S Mg S S In In S S Mg S S In In S S Mg S S In In S S Mg S S In In S S Mg S S In In S S Mg S In S I Bi O O Bi I I Bi O O Bi I I Bi O O Bi I I Bi O O Bi I I Bi O O Bi I I Bi O O Bi I I Bi O O Bi I I Bi O O Bi I", "substrate_atoms": 49, "positions_from_the_learned_potential_A": [[5.64, 0.52, 7.43], [3.84, 1.77, 8.21], [2.02, 3.24, 7.88], [6.57, 0.06, 9.57], [3.93, 5.58, 10.32], [3.9, 1.94, 10.74], [1.96, 3.84, 10.32], [5.65, 3.88, 10.94], [7.51, 2.09, 10.69], [7.6, 5.63, 10.58], [3.84, 7.39, 11.98], [5.9, 3.85, 13.41], [1.86, 3.84, 13.07], [0.11, 5.74, 13.26], [0.07, 1.94, 13.27], [1.84, 0.02, 13.35], [5.88, 7.59, 13.34], [3.81, 3.81, 14.62], [0.0, 1.8, 15.89], [0.0, 5.81, 15.89], [5.71, -0.0, 15.97], [1.9, -0.0, 15.97], [3.81, 5.81, 16.04], [3.81, 1.8, 16.04], [7.61, 3.81, 17.31], [2.01, -0.0, 18.58], [5.61, -0.0, 18.58], [3.81, 1.9, 18.66], [3.81, 5.71, 18.66], [5.61, 3.81, 18.73], [2.01, 3.81, 18.73], [0.0, 0.0, 20.0], [3.79, 5.63, 21.26], [3.82, 2.07, 21.28], [1.88, 3.88, 21.37], [5.69, 3.9, 21.36], [7.58, 2.09, 21.21], [7.58, 5.67, 21.56], [4.0, 0.02, 22.62], [5.8, 3.8, 24.03], [1.75, 3.7, 23.96], [7.55, 5.79, 24.28], [7.56, 1.86, 23.69], [1.87, 0.1, 23.92], [5.8, 0.18, 24.26], [3.79, 2.6, 24.93], [0.41, 5.91, 26.73], [2.02, 0.01, 26.49], [3.44, 1.75, 27.12], [3.54, 1.75, 46.33], [5.44, 3.65, 44.37], [3.54, 3.65, 43.08], [5.44, 1.75, 43.07], [3.54, 1.75, 41.79], [5.44, 3.65, 39.82], [3.54, 1.75, 36.4], [5.44, 3.65, 34.44], [3.54, 3.65, 33.15], [5.44, 1.75, 33.15], [3.54, 1.75, 31.84], [5.45, 3.65, 29.89], [7.34, 1.75, 46.33], [1.64, 3.65, 44.37], [7.35, 3.65, 43.08], [1.64, 1.75, 43.07], [7.35, 1.75, 41.79], [1.64, 3.65, 39.82], [7.35, 1.75, 36.4], [1.64, 3.65, 34.44], [7.34, 3.65, 33.15], [1.64, 1.75, 33.15], [7.34, 1.75, 31.86], [1.63, 3.66, 29.92], [3.54, 5.55, 46.33], [5.44, 7.45, 44.37], [3.54, 7.46, 43.08], [5.44, 5.55, 43.07], [3.54, 5.55, 41.79], [5.44, 7.45, 39.82], [3.54, 5.55, 36.4], [5.44, 7.46, 34.44], [3.54, 7.46, 33.15], [5.44, 5.55, 33.15], [3.54, 5.55, 31.86], [5.45, 7.45, 29.9], [7.34, 5.55, 46.33], [1.64, 7.45, 44.37], [7.35, 7.46, 43.08], [1.64, 5.55, 43.07], [7.35, 5.55, 41.79], [1.64, 7.45, 39.82], [7.35, 5.55, 36.4], [1.64, 7.46, 34.44], [7.35, 7.46, 33.15], [1.64, 5.55, 33.15], [7.34, 5.55, 31.85], [1.64, 7.46, 29.94]], "relaxed_positions_A": [[5.64, 0.52, 7.43], [3.84, 1.77, 8.21], [2.02, 3.24, 7.88], [6.57, 0.06, 9.57], [3.93, 5.58, 10.32], [3.9, 1.94, 10.74], [1.96, 3.84, 10.32], [5.65, 3.88, 10.94], [7.51, 2.09, 10.69], [7.6, 5.63, 10.58], [3.84, 7.39, 11.98], [5.9, 3.85, 13.41], [1.86, 3.84, 13.07], [0.11, 5.74, 13.26], [0.07, 1.94, 13.27], [1.84, 0.02, 13.35], [5.88, 7.59, 13.34], [3.81, 3.81, 14.62], [0.0, 1.8, 15.89], [0.0, 5.81, 15.89], [5.71, 0.0, 15.97], [1.9, 0.0, 15.97], [3.81, 5.81, 16.04], [3.81, 1.8, 16.04], [7.61, 3.81, 17.31], [2.01, 0.0, 18.58], [5.61, 0.0, 18.58], [3.81, 1.9, 18.66], [3.81, 5.71, 18.66], [5.61, 3.81, 18.73], [2.01, 3.81, 18.73], [0.0, 0.0, 20.0], [3.79, 5.63, 21.27], [3.82, 2.06, 21.28], [1.88, 3.87, 21.37], [5.69, 3.89, 21.37], [7.58, 2.09, 21.22], [7.58, 5.66, 21.55], [3.99, 0.02, 22.63], [5.79, 3.79, 24.03], [1.74, 3.72, 23.96], [7.55, 5.79, 24.27], [7.56, 1.86, 23.71], [1.87, 0.1, 23.93], [5.82, 0.15, 24.26], [3.76, 2.68, 24.98], [0.44, 5.88, 26.72], [2.01, 0.01, 26.5], [3.43, 1.75, 27.12], [3.54, 1.75, 46.34], [5.44, 3.65, 44.38], [3.54, 3.65, 43.09], [5.44, 1.75, 43.08], [3.54, 1.75, 41.8], [5.44, 3.65, 39.83], [3.54, 1.75, 36.41], [5.44, 3.65, 34.45], [3.54, 3.65, 33.16], [5.44, 1.75, 33.16], [3.55, 1.75, 31.87], [5.45, 3.66, 29.91], [7.34, 1.75, 46.34], [1.63, 3.65, 44.38], [7.35, 3.65, 43.09], [1.64, 1.75, 43.08], [7.35, 1.75, 41.8], [1.64, 3.65, 39.83], [7.35, 1.75, 36.41], [1.64, 3.65, 34.45], [7.34, 3.65, 33.16], [1.64, 1.75, 33.16], [7.34, 1.75, 31.88], [1.63, 3.66, 29.94], [3.54, 5.55, 46.34], [5.44, 7.45, 44.38], [3.54, 7.46, 43.09], [5.44, 5.55, 43.08], [3.54, 5.55, 41.8], [5.44, 7.46, 39.83], [3.54, 5.55, 36.41], [5.44, 7.46, 34.45], [3.54, 7.46, 33.16], [5.44, 5.55, 33.16], [3.55, 5.55, 31.88], [5.45, 7.45, 29.92], [7.34, 5.55, 46.34], [1.63, 7.45, 44.38], [7.35, 7.46, 43.09], [1.64, 5.55, 43.08], [7.35, 5.55, 41.8], [1.64, 7.46, 39.83], [7.35, 5.55, 36.41], [1.64, 7.46, 34.45], [7.35, 7.46, 33.16], [1.64, 5.55, 33.16], [7.34, 5.55, 31.87], [1.64, 7.45, 29.95]], "largest_force_eV_per_A": 0.058}, "notes_on_the_results": {"warnings": ["MgIn₂S₄'s bare levels, and so the dipole, are those of its partly filled plane, and may be far from a real surface's. So may the line-up, where the crystals hardly bond.", "The comparison with measurements had no search of the whole zone, and took every spin–orbit shift from r²SCAN, so it doesn't test how the edges of BiOI are found here."], "why_null": "Values of valence_offset_eV, conduction_offset_eV, work_of_separation_J_per_m2, shortest_distance_across_A, interface_dipole_eV, alignment and bonding that aren't known to be sound are left out."}, "run_times": ["structure search with the learned potential PET-MAD and D3 (97 atoms): 128 s on 16 vCPUs (Intel Xeon).", "r²SCAN+rVV10 potentials and edges of a bulk crystal in our DFT code, 2 runs (6 to 14 atoms): 7 to 9 s each on 16 vCPUs (AMD EPYC).", "HSE06 band edges of a bulk crystal in our DFT code, 2 runs (6 to 14 atoms): 9 to 21 s each on 16 vCPUs (Intel Xeon).", "r²SCAN+rVV10 relaxation of a slab in our DFT code, 3 runs (48 to 97 atoms): 70 to 240 s each on 16 vCPUs (Intel Xeon).", "r²SCAN+rVV10 single point of a slab in our DFT code, 3 runs (48 to 97 atoms): 53 to 216 s each on 16 vCPUs (Intel Xeon).", "HSE06 band edges of MgIn₂S₄, at listed points and over the zone, in our DFT code (14 atoms): 29 s on 16 vCPUs (Intel Xeon).", "HSE06 band edges of BiOI, at listed points and over the zone, in our DFT code (6 atoms): 17 s on 16 vCPUs (Intel Xeon).", "HSE06 band edges of BiOI over the zone, without and with spin–orbit coupling, each started from r²SCAN, in our DFT code (6 atoms): 41 s on 16 vCPUs (Intel Xeon)."]}